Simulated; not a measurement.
{"material": "amorphous Si₆₀Al₄₀ oxide", "family": "silicate, aluminate and oxynitride glasses", "design": {"Al": 40, "Mg": 0, "Sr": 0, "La": 0, "Y": 0, "Sc": 0, "Ta": 0, "Ti": 0, "nitrogen": 0}, "nominal_atomic_percent": {"Si": 21.43, "Al": 14.29, "O": 64.29}, "method": "One small cell of this glass, which a learned potential quenched from the melt. r²SCAN in the DFT code relaxed the atoms without spin, in a cell whose volume the potential had set, and HSE06 was run on the result. A gap lies between a cell's highest filled and lowest empty levels at Γ, so tail and defect states count. The formation energy is from the elements' crystals and O₂ and N₂ molecules, with no correction. The quench is many orders of magnitude faster than any real melt's, and the glass has no hydrogen or pores, so a deposited film may be denser or lighter. This composition may crystallise or unmix when it is really melted.", "check_against_measurements": "None of these values has been checked against measurements.", "atoms_in_the_cell": {"Al": 12, "O": 54, "Si": 18}, "shows_crystalline_order": false, "formation_energy_ev_per_atom": -2.982, "r2scan_gap_ev": 4.71, "hse06_gap_ev": 5.832, "relaxation": {"converged": true, "steps": 6, "energy_change_ev": -0.076, "largest_force_left_ev_per_angstrom": 0.015}, "structure_from_the_learned_potential": {"cubic_cell_side_angstrom": 10.566, "positions_angstrom": {"Al": [[4.395, 5.601, 9.876], [9.84, 6.522, 1.395], [4.071, 6.141, 3.768], [7.382, 6.023, 0.559], [9.094, 3.927, 7.313], [6.961, 6.909, 3.046], [0.942, 5.008, 8.015], [0.806, 9.333, 1.132], [0.667, 7.905, 3.672], [2.531, 0.295, 10.088], [2.478, 7.748, 9.194], [6.836, 4.044, 9.32]], "O": [[3.217, 1.41, 6.796], [7.545, 4.317, 7.819], [9.902, 9.569, 0.261], [0.132, 1.641, 2.911], [6.123, 7.093, 6.78], [4.601, 2.698, 2.254], [5.864, 5.658, 3.724], [4.959, 9.422, 1.309], [3.267, 4.74, 3.226], [4.243, 5.704, 8.128], [3.769, 4.625, 0.577], [3.942, 7.303, 10.417], [1.52, 0.526, 1.028], [10.148, 4.061, 8.849], [7.75, 9.218, 9.214], [6.145, 5.531, 9.99], [7.11, 9.444, 6.599], [1.998, 9.126, 10.234], [0.699, 1.356, 6.963], [5.612, 2.855, 9.466], [6.5, 3.076, 4.075], [8.672, 7.25, 0.093], [2.888, 8.246, 7.557], [0.558, 7.61, 1.87], [3.92, 6.76, 5.555], [10.242, 2.506, 0.485], [10.139, 6.644, 4.214], [5.471, 4.661, 5.978], [8.073, 5.076, 5.028], [8.968, 0.325, 7.599], [1.908, 1.586, 9.156], [2.007, 0.731, 4.518], [8.158, 4.276, 0.023], [6.079, 7.072, 1.472], [1.779, 7.996, 4.987], [0.558, 9.624, 3.079], [1.923, 3.684, 7.481], [10.193, 5.228, 6.612], [7.565, 9.318, 1.366], [2.039, 3.005, 1.661], [1.525, 6.332, 8.911], [4.541, 1.39, 4.587], [10.501, 5.095, 0.744], [3.823, 7.446, 2.64], [7.013, 8.007, 4.355], [6.364, 0.683, 8.247], [8.67, 7.336, 6.276], [3.772, 9.614, 5.532], [4.204, 0.516, 9.813], [6.269, 0.689, 2.811], [9.936, 0.305, 5.069], [9.106, 2.582, 6.253], [6.526, 0.839, 0.27], [8.263, 6.1, 2.191]], "Si": [[0.526, 0.457, 3.941], [6.304, 10.363, 1.464], [8.481, 8.917, 0.05], [0.846, 1.966, 1.488], [4.951, 6.006, 6.744], [5.588, 1.26, 9.564], [9.327, 6.094, 5.475], [4.61, 7.839, 1.294], [5.467, 1.971, 3.419], [7.544, 10.216, 7.935], [3.38, 0.637, 5.386], [1.97, 2.082, 7.643], [3.009, 8.232, 5.97], [9.786, 3.949, 10.473], [6.547, 4.524, 4.762], [9.77, 1.152, 6.466], [3.426, 3.804, 1.905], [7.209, 7.988, 5.959]]}}, "structure_relaxed_by_dft": {"cubic_cell_side_angstrom": 10.566, "positions_angstrom": {"Al": [[4.393, 5.597, 9.879], [9.843, 6.519, 1.393], [4.067, 6.123, 3.772], [7.385, 6.017, 0.536], [9.09, 3.917, 7.328], [6.974, 6.896, 3.045], [0.945, 4.999, 8.035], [0.79, 9.358, 1.124], [0.648, 7.921, 3.674], [2.523, 0.307, 10.056], [2.473, 7.747, 9.191], [6.815, 4.01, 9.322]], "O": [[3.237, 1.408, 6.811], [7.534, 4.269, 7.826], [9.895, 9.581, 0.241], [0.163, 1.651, 2.912], [6.131, 7.077, 6.77], [4.605, 2.701, 2.259], [5.857, 5.649, 3.711], [4.968, 9.417, 1.347], [3.245, 4.725, 3.256], [4.236, 5.698, 8.123], [3.788, 4.657, 0.613], [3.96, 7.313, 10.408], [1.518, 0.536, 1.008], [10.149, 4.048, 8.856], [7.733, 9.229, 9.206], [6.147, 5.522, 9.972], [7.075, 9.452, 6.587], [1.986, 9.125, 10.23], [0.728, 1.305, 6.985], [5.567, 2.845, 9.488], [6.5, 3.074, 4.088], [8.678, 7.257, 0.088], [2.858, 8.249, 7.551], [0.547, 7.618, 1.874], [3.911, 6.764, 5.554], [10.248, 2.517, 0.488], [10.107, 6.667, 4.225], [5.441, 4.653, 5.967], [8.041, 5.112, 5.047], [8.976, 0.304, 7.584], [1.941, 1.651, 9.169], [2.015, 0.708, 4.538], [8.159, 4.268, 0.012], [6.103, 7.065, 1.46], [1.768, 7.996, 4.985], [0.552, 9.636, 3.075], [1.906, 3.69, 7.45], [10.165, 5.246, 6.633], [7.569, 9.327, 1.354], [2.051, 3.012, 1.637], [1.537, 6.313, 8.951], [4.543, 1.388, 4.587], [10.516, 5.109, 0.726], [3.836, 7.416, 2.628], [7.022, 7.998, 4.35], [6.395, 0.727, 8.237], [8.668, 7.366, 6.297], [3.78, 9.609, 5.546], [4.203, 0.445, 9.757], [6.283, 0.699, 2.811], [9.947, 0.317, 5.064], [9.158, 2.583, 6.273], [6.501, 0.828, 0.256], [8.269, 6.082, 2.18]], "Si": [[0.538, 0.469, 3.947], [6.31, 10.366, 1.465], [8.48, 8.922, 0.037], [0.853, 1.978, 1.482], [4.946, 5.998, 6.739], [5.567, 1.241, 9.545], [9.311, 6.112, 5.504], [4.633, 7.831, 1.292], [5.47, 1.972, 3.421], [7.544, 10.223, 7.923], [3.389, 0.631, 5.403], [1.982, 2.087, 7.633], [3.007, 8.24, 5.966], [9.788, 3.957, 10.478], [6.533, 4.526, 4.769], [9.801, 1.142, 6.473], [3.428, 3.811, 1.927], [7.204, 7.995, 5.957]]}}, "run_times": ["a learned potential's quench at 7 K/ps in LAMMPS, 4 melts to a run, 4 runs (398 to 403 atoms): 3,095 to 5,134 s each on 4 vCPUs (AMD EPYC).", "a learned potential's quench of 6 small cells in LAMMPS (81 atoms): 292 s on 4 vCPUs (AMD EPYC).", "r²SCAN relaxation, 6 runs (81 to 84 atoms): 27 to 117 s each on 16 vCPUs (Intel Xeon).", "r²SCAN single point, 6 runs (81 to 84 atoms): 7 to 15 s each on 16 vCPUs (AMD EPYC, Intel Xeon).", "HSE06 single point, 6 runs (81 to 84 atoms): 15 to 70 s each on 16 vCPUs (AMD EPYC, Intel Xeon)."]}